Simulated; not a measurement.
{"formula": "Zn2Ta2O7", "space_group": "C2/c", "property": "band gap", "method": {"name": "HSE06, without phonons or spin–orbit coupling, but for the values that name the coupling", "program": "dft"}, "notes": ["HSE06's band edges were sought on its k-mesh, at points where the ground state's bands lie at or near their edges, and where its own levels pointed to a narrower gap. So a place that symmetry doesn't fix is usually taken from those bands, and is only rough.", "The change that spin–orbit coupling makes to the gap is from HSE06 made self-consistent with it.", "Coordinates of k are in the reciprocal axes of the conventional cell."], "caution": "The crystal's structure or ground state is in some doubt; see the notes after the results.", "values": {"band_gap_eV": 5.44, "gap_type": "indirect", "valence_top_at": "near k = (0.12, 0, −0.42)", "conduction_bottom_at": "zone-boundary point k = (0, 1, 0)", "least_direct_gap_eV": 5.55, "least_direct_gap_at": "zone-boundary point k = (0, 1, 0)", "band_gap_with_spin_orbit_eV": 5.43, "least_direct_gap_with_spin_orbit_eV": 5.54}, "structure": {"cell": {"a": 6.713, "b": 8.558, "c": 11.084, "beta": 111.13}, "sites": [["Zn", "8f", 0.203, 0.0646, 0.4962], ["Ta", "8f", 0.3002, 0.2179, 0.804], ["O", "4e", 0, 0.7502, 0.25], ["O", "8f", 0.1121, 0.1172, 0.0777], ["O", "8f", 0.1547, 0.2945, 0.3586], ["O", "8f", 0.186, 0.4738, 0.1236]], "relaxed_in": "r²SCAN", "starting_structure": "a guess, made by putting other elements into another crystal's structure, and relaxing or resizing it with learned potentials"}, "ground_state": {"method": "r²SCAN", "program": "dft", "energy_above_hull_meV_per_atom": 77, "band_gap_eV": 4.24, "band_gap_with_spin_orbit_eV": 4.22, "magnetic_order": "none"}, "notes_on_the_results": {"notes": ["The remaining notes are on the crystal's structure and ground state.", "The crystal's relaxation moved far from the starting structure.", "Learned potentials relaxed some other structures of this formula and put them higher, and DFT didn't calculate them, so one may still be lower."], "on_the_method": {"known_error": "In our tests on 35 oxides of early transition metals to which it gave over 4 eV, HSE06's gap was always wider than the measured one, mostly an edge of absorption, by 1.0 eV on average."}}, "run_times": {"this_property": ["HSE06 single point with band energies, 2 runs (22 atoms): 16 s (12 k-points, bands at 1 k-point) and 24 s (18 k-points, bands at 6 k-points) on 16 vCPUs (AMD EPYC).", "HSE06+SOC single point with band energies (22 atoms, 12 k-points, bands at 1 k-point): 87 s on 32 vCPUs (AMD EPYC).", "Together these used 57 vCPU-minutes."]}}